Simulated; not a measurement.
{"series": "Paramagnetic S on a site of O, at the charge -1, with S = 1/2", "what_changes": "the host or the site, and with them perhaps the atom that holds the spin", "about": "These values are gathered from the members' own records, and the series may have further members that aren't given here. A pair of members is compared in the methods that have both. The methods disagree on it if two put it in opposite orders, each by more than any stated margin, and it's otherwise too close to tell if one is within that margin. Signs are counted likewise. A percentage is null where the mean size is within the margin. Agreement between methods doesn't show that they're right.", "quantities": [{"quantity": "the isotropic hyperfine coupling of ³³S, in MHz", "methods_and_checks": ["These are calculated by DFT in VASP, in HSE06, a dielectric-dependent PBE0, r²SCAN and PBEsol, all at HSE06's static structure, with no spin–orbit coupling. Even in the hybrids, a small isotropic part can be off by tens of per cent or more for that reason, as each record's tests on radicals show. Each cell has one k-point. For the same spin density a coupling goes as 1/S. Against measured couplings, HSE06's median error in size was 7% for nuclei other than transition-metal guests' own, which passed our check, and 39% for those, which missed it: d³ and d⁵ ions were too small, and the d⁷ and d⁸ ions of Co, Ni and Cu too large."], "members": [{"member": "S_O(-1) in Hf₀.₅Zr₀.₅O₂ in hafnia's polar orthorhombic form, with Hf and Zr in alternate (001) planes", "note": "on site 1 of O's 4 kinds (1 Hf and 2 Zr at a mean 2.11 Å in the crystal); a small coupling of Zr is rough; the PAW file's error in its metal's a is large", "HSE06": -3.95, "DD-PBE0": -3.61, "r²SCAN": -3.37, "PBEsol": -2.35}, {"member": "S_O(-1) in monoclinic HfO₂", "note": "on site 2 of O's 2 kinds (3 Hf at a mean 2.08 Å in the crystal)", "HSE06": -3.72, "DD-PBE0": -3.54, "r²SCAN": -2.8, "PBEsol": -2.47}, {"member": "S_O(-1) in monoclinic ZrO₂", "note": "on site 2 of O's 2 kinds (3 Zr at a mean 2.09 Å in the crystal); a small coupling of Zr is rough; the PAW file's error in its metal's a is large", "HSE06": -3.97, "DD-PBE0": -3.69, "r²SCAN": -2.99, "PBEsol": -2.63}], "agreement": {"margin": 1.0, "all methods": {"on_each_member's_sign": {"agree": 3, "disagree": 0}, "on_each_pair's_order": {"agree": 0, "disagree": 0, "too_close_to_tell": 3}}, "DD-PBE0 against HSE06": {"on_each_member's_sign": {"agree": 3, "disagree": 0}, "on_each_pair's_order": {"agree": 0, "disagree": 0, "too_close_to_tell": 3}, "mean_difference": 0.267, "mean_absolute_difference_as_percent_of_the_mean_size": 6.9, "mean_absolute_difference_in_changes_between_members_as_percent_of_their_mean_size": null}, "r²SCAN against HSE06": {"on_each_member's_sign": {"agree": 3, "disagree": 0}, "on_each_pair's_order": {"agree": 0, "disagree": 0, "too_close_to_tell": 3}, "mean_difference": 0.827, "mean_absolute_difference_as_percent_of_the_mean_size": 21.3, "mean_absolute_difference_in_changes_between_members_as_percent_of_their_mean_size": null}, "PBEsol against HSE06": {"on_each_member's_sign": {"agree": 3, "disagree": 0}, "on_each_pair's_order": {"agree": 0, "disagree": 0, "too_close_to_tell": 3}, "mean_difference": 1.4, "mean_absolute_difference_as_percent_of_the_mean_size": 36.0, "mean_absolute_difference_in_changes_between_members_as_percent_of_their_mean_size": null}}}, {"quantity": "the net spin in the space that is nearer to the guest than to any other atom, in electrons", "methods_and_checks": ["These are calculated by DFT in VASP, in HSE06, a dielectric-dependent PBE0, r²SCAN and PBEsol, all at HSE06's static structure, with no spin–orbit coupling. Even in the hybrids, a small isotropic part can be off by tens of per cent or more for that reason, as each record's tests on radicals show. Each cell has one k-point. For the same spin density a coupling goes as 1/S. Against measured couplings, HSE06's median error in size was 7% for nuclei other than transition-metal guests' own, which passed our check, and 39% for those, which missed it: d³ and d⁵ ions were too small, and the d⁷ and d⁸ ions of Co, Ni and Cu too large."], "members": [{"member": "S_O(-1) in Hf₀.₅Zr₀.₅O₂ in hafnia's polar orthorhombic form, with Hf and Zr in alternate (001) planes", "note": "on site 1 of O's 4 kinds (1 Hf and 2 Zr at a mean 2.11 Å in the crystal); a small coupling of Zr is rough; the PAW file's error in its metal's a is large", "HSE06": 0.012, "DD-PBE0": 0.012, "r²SCAN": 0.011, "PBEsol": 0.012}, {"member": "S_O(-1) in monoclinic HfO₂", "note": "on site 2 of O's 2 kinds (3 Hf at a mean 2.08 Å in the crystal)", "HSE06": 0.014, "DD-PBE0": 0.014, "r²SCAN": 0.014, "PBEsol": 0.014}, {"member": "S_O(-1) in monoclinic ZrO₂", "note": "on site 2 of O's 2 kinds (3 Zr at a mean 2.09 Å in the crystal); a small coupling of Zr is rough; the PAW file's error in its metal's a is large", "HSE06": 0.013, "DD-PBE0": 0.013, "r²SCAN": 0.012, "PBEsol": 0.013}], "agreement": {"margin": 0.02, "all methods": {"on_each_member's_sign": {"agree": 0, "disagree": 0, "too_close_to_tell": 3}, "on_each_pair's_order": {"agree": 0, "disagree": 0, "too_close_to_tell": 3}}, "DD-PBE0 against HSE06": {"on_each_member's_sign": {"agree": 0, "disagree": 0, "too_close_to_tell": 3}, "on_each_pair's_order": {"agree": 0, "disagree": 0, "too_close_to_tell": 3}, "mean_difference": 0.0, "mean_absolute_difference_as_percent_of_the_mean_size": null, "mean_absolute_difference_in_changes_between_members_as_percent_of_their_mean_size": null}, "r²SCAN against HSE06": {"on_each_member's_sign": {"agree": 0, "disagree": 0, "too_close_to_tell": 3}, "on_each_pair's_order": {"agree": 0, "disagree": 0, "too_close_to_tell": 3}, "mean_difference": -0.000667, "mean_absolute_difference_as_percent_of_the_mean_size": null, "mean_absolute_difference_in_changes_between_members_as_percent_of_their_mean_size": null}, "PBEsol against HSE06": {"on_each_member's_sign": {"agree": 0, "disagree": 0, "too_close_to_tell": 3}, "on_each_pair's_order": {"agree": 0, "disagree": 0, "too_close_to_tell": 3}, "mean_difference": 0.0, "mean_absolute_difference_as_percent_of_the_mean_size": null, "mean_absolute_difference_in_changes_between_members_as_percent_of_their_mean_size": null}}}]}